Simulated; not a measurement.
{"material": "Fd-3m Si(110) on P2₁2₁2₁ Ag₂GeO₃(001)", "family": "junctions of semiconductors and insulators", "design": {"substrate": "Ag2GeO3", "film": "Si", "fit": 1}, "method": "One abrupt interface between two stoichiometric slabs in vacuum, at 0 K, with the film strained to the substrate. Indices are on the axes of each space group's standard setting. Each crystal was relaxed beforehand in r²SCAN+rVV10 in VASP. The learned potential PET-MAD ranked its faces and endings, and with D3 chose the arrangement, and but for magnetic metals and some other magnets set the film's thinning and inner displacements and each slab's far face, which DFT holds as they are. r²SCAN+rVV10 in our DFT code (PAW, 480 eV, dipole correction) relaxed up to 6 Å on each side of the interface, and the same atoms of each slab alone, for up to three pairs of endings. The values are those of the pair with the highest work of separation less the cost of its two cuts, which is the potential's less what the bare slabs gain in DFT. Band edges are those of the unstrained bulk crystals in HSE06, plus any spin–orbit shift from r²SCAN in VASP, lined up by the atoms' potentials in each slab's middle, and followed to the interface along any field there.", "check_against_measurements": {"summary": "The valence offsets were compared with published measurements on 103 pairs, whatever face was measured, and the conduction offsets on 40, many of them derived from measured gaps. They were 0.91 and 0.93 eV off (root mean square). Half of the valence offsets were within 0.38 eV, but 19 missed by over 1 eV, and the worst by 3.9 eV. Sorted afterwards, those with a face that is said to be made neutral by a partly filled plane, or with a warning of a field, did no better than predicting no change, and those with a gap of over 6 eV were about 1.2 eV off. The work and the dipole are unchecked. About a fifth of the library was added after this comparison: most of its magnets, ordered alloys and semimetals, every crystal of over 24 atoms, and those with Pr, Nd or a noble gas.", "properties": {"valence offset": {"bar": "missed, with a mean error in a change of 0.92 eV, against a bar of 0.35 and 1.76 for predicting no change", "least_change_taken_as_resolved": "0.95 eV"}, "conduction offset": {"bar": "missed, with a mean error in a change of 0.70 eV, against a bar of 0.35 and 1.42 for predicting no change", "least_change_taken_as_resolved": "0.95 eV"}}}, "known_limit": "Our DFT code often warns that a k-mesh, which is shifted off Γ, lacks the crystal's symmetry. For 107 bulk crystals with that warning, the HSE06 gaps were within 0.1 eV of VASP's. Its effect on the slabs is untested.", "warnings": ["Nothing tests how far the two crystals would react in time, or whether this interface could be grown. Other faces, endings or oxygen contents can give very different values."], "caution": "Some of these results are doubtful; see the notes after them.", "substrate": {"formula": "Ag2GeO3", "space_group": "P2_12_12_1", "lattice_lengths_A": [4.652, 6.931, 10.489], "face": "(001)", "cells_in_the_ending": 1, "outer_planes_before_relaxing": "AgO, Ag at 1.1 Å, GeO₂ at 1.8 Å, GeO₂ at 2.9 Å", "on_the_relaxed_bare_face": "each element's outermost atom lies at a depth of 0.0 Å for O, 0.6 Å for Ag and 1.5 Å for Ge", "hse06_gap_eV": 1.24, "r2scan_rvv10_gap_without_spin_orbit_coupling_eV": 0.4, "spin_orbit_coupling_included": true, "bare_ionisation_energy_eV": 7.03, "bare_electron_affinity_eV": 5.79}, "film": {"formula": "Si", "space_group": "Fd-3m", "lattice_lengths_A": [5.431, 5.431, 5.431], "face": "(110)", "cells_in_the_ending": 1, "outer_planes_before_relaxing": "Si₂, Si₂ at 1.9 Å", "note": "The lattice lengths are the unstrained crystal's, and the bare levels the strained film's.", "hse06_gap_eV": 1.12, "r2scan_rvv10_gap_without_spin_orbit_coupling_eV": 0.72, "spin_orbit_coupling_included": false, "bare_ionisation_energy_eV": 5.61, "bare_electron_affinity_eV": 4.49}, "fit": "3 cells of Si(110) on 2 of Ag₂GeO₃(001), with [1-1-2] along [010], in 64.5 Å² and 198 atoms; the film is strained by +4.2% and −1.1% in the plane and −0.8% along its normal", "values": {"valence_offset_eV": 0.88, "conduction_offset_eV": 0.75, "work_of_separation_J_per_m2": 2.57, "shortest_distance_across_A": 1.65, "interface_dipole_eV": -0.55, "alignment": "staggered (type II), with the lower conduction edge in Ag₂GeO₃ and the higher valence edge in Si"}, "standard_errors": {"valence_offset_eV": 0.2, "conduction_offset_eV": 0.2, "interface_dipole_eV": 0.2}, "definitions": {"valence_offset_eV": "The film's valence edge less the substrate's.", "conduction_offset_eV": "The film's conduction edge less the substrate's.", "work_of_separation_J_per_m2": "The energy to part the interface into two relaxed slabs, with the film still strained.", "shortest_distance_across_A": "The shortest distance between an atom of the substrate and one of the film.", "interface_dipole_eV": "How far joining raises the film's levels against the substrate's, from where a common vacuum level puts them.", "standard_errors": "Rough allowances for tied endings, a field in a slab, charge in r²SCAN's bands or a semimetal's gap on the k-mesh. They aren't statistical, and leave out the method's own error."}, "search": ["the learned potential PET-MAD, with D3's dispersion, relaxed 32 placings, and has a work of separation of 2.65 J/m² for this one", "Ag₂GeO₃ ends, before relaxing and in one cell of its face, in AgO, Ag at 1.1 Å, GeO₂ at 1.8 Å, GeO₂ at 2.9 Å", "Si ends, before relaxing and in one cell of its face, in Si₂, Si₂ at 1.9 Å", "the far face of Si, away from the interface, is capped with hydrogen, which the count of atoms includes"], "other_endings": [], "bonding": "shortest distance across 1.65 Å (Si–O, the film's atom first); contacts within 1.17 times their covalent radii and 0.7 Å of both atoms' shortest: Si–O 3.1 per nm² at 1.65–1.69 Å, Si–Ag 7.8 per nm² at 2.38–2.61 Å", "structure": {"cell_A": [[0.0, 6.931, 0.0], [-9.303, 0.0, 0.0], [0.0, 0.0, 64.0]], "symbols": "Ag O Ag Ge O O O O Ge Ag O Ag Ag O Ag Ge O O O O Ge Ag O Ag Ag O Ag Ge O O O O Ge Ag O Ag Ag O Ag Ge O O O O Ge Ag O Ag Ag O Ag Ge O O O O Ge Ag O Ag Ag O Ag Ge O O O O Ge Ag O Ag Ag O Ag Ge O O O O Ge Ag O Ag Ag O Ag Ge O O O O Ge Ag O Ag Ag O Ag Ge O O O O Ge Ag O Ag Ag O Ag Ge O O O O Ge Ag O Ag Si Si Si Si Si Si Si Si Si Si Si Si Si Si Si Si Si Si Si Si Si Si Si Si H H Si Si Si Si Si Si Si Si Si Si Si Si Si Si Si Si Si Si Si Si Si Si Si Si H H Si Si Si Si Si Si Si Si Si Si Si Si Si Si Si Si Si Si Si Si Si Si Si Si H H", "substrate_atoms": 120, "positions_from_the_learned_potential_A": [[-2.36, 1.2, 8.08], [-3.54, 6.43, 7.44], [-4.7, 2.59, 8.84], [-4.34, 6.1, 8.9], [-0.84, 4.72, 8.94], [-0.5, 0.56, 9.55], [-2.65, 2.81, 9.84], [-3.24, 5.65, 10.28], [-2.03, 4.37, 10.24], [-1.87, 0.8, 11.13], [-1.33, 4.38, 11.86], [-4.53, 2.71, 12.07], [-0.02, 6.12, 12.51], [-3.25, 0.98, 12.72], [-2.75, 4.35, 13.62], [-2.43, 0.9, 14.27], [-1.29, 2.28, 14.3], [-1.64, 6.32, 14.53], [-3.96, 4.08, 15.35], [-3.61, 1.19, 15.58], [-0.11, 2.56, 15.61], [-0.42, 6.05, 16.26], [-0.93, 2.49, 17.16], [-2.41, 4.2, 17.31], [-2.24, 0.74, 17.82], [-3.72, 5.96, 17.97], [-4.23, 2.58, 18.87], [-4.55, 6.03, 19.51], [-1.04, 4.65, 19.55], [-0.69, 0.61, 19.77], [-3.01, 2.85, 20.6], [-3.37, 5.74, 20.82], [-2.22, 4.37, 20.86], [-1.9, 0.88, 21.5], [-1.4, 4.44, 22.4], [-4.56, 2.73, 22.55], [-0.09, 6.19, 23.06], [-3.25, 0.98, 23.21], [-2.75, 4.35, 24.11], [-2.43, 0.9, 24.76], [-1.29, 2.28, 24.79], [-1.64, 6.32, 25.02], [-3.96, 4.08, 25.84], [-3.61, 1.19, 26.07], [-0.11, 2.56, 26.1], [-0.42, 6.05, 26.75], [-0.97, 2.49, 27.61], [-2.42, 4.27, 27.83], [-2.3, 0.66, 28.32], [-3.91, 5.9, 28.63], [-4.18, 2.58, 29.36], [-4.44, 5.99, 30.3], [-0.81, 4.6, 30.01], [-0.66, 0.6, 30.08], [-2.66, 2.69, 30.89], [-3.01, 5.62, 31.33], [-1.96, 4.19, 31.3], [-2.47, 6.9, 33.19], [-1.12, 4.16, 32.86], [-4.26, 2.06, 32.5], [-7.01, 1.2, 8.08], [-8.19, 6.43, 7.44], [-0.05, 2.59, 8.84], [-8.99, 6.1, 8.9], [-5.49, 4.72, 8.94], [-5.15, 0.56, 9.55], [-7.3, 2.81, 9.84], [-7.89, 5.65, 10.28], [-6.68, 4.37, 10.24], [-6.52, 0.8, 11.13], [-5.98, 4.38, 11.86], [-9.18, 2.71, 12.07], [-4.67, 6.12, 12.51], [-7.9, 0.98, 12.72], [-7.4, 4.35, 13.62], [-7.08, 0.9, 14.27], [-5.94, 2.28, 14.3], [-6.29, 6.32, 14.53], [-8.62, 4.08, 15.35], [-8.26, 1.19, 15.58], [-4.76, 2.56, 15.61], [-5.07, 6.05, 16.26], [-5.58, 2.49, 17.16], [-7.06, 4.2, 17.31], [-6.89, 0.74, 17.82], [-8.38, 5.96, 17.97], [-8.88, 2.58, 18.87], [-9.2, 6.03, 19.51], [-5.69, 4.65, 19.55], [-5.34, 0.61, 19.77], [-7.67, 2.85, 20.6], [-8.02, 5.74, 20.82], [-6.87, 4.37, 20.86], [-6.56, 0.88, 21.5], [-6.05, 4.44, 22.4], [-9.22, 2.73, 22.55], [-4.74, 6.19, 23.06], [-7.9, 0.98, 23.21], [-7.4, 4.35, 24.11], [-7.08, 0.9, 24.76], [-5.94, 2.28, 24.79], [-6.29, 6.32, 25.02], [-8.62, 4.08, 25.84], [-8.26, 1.19, 26.07], [-4.76, 2.56, 26.1], [-5.07, 6.05, 26.75], [-5.55, 2.49, 27.67], [-6.97, 4.2, 27.8], [-6.82, 0.74, 28.24], [-8.24, 5.94, 28.34], [-8.81, 2.59, 29.23], [-9.11, 6.06, 29.86], [-5.48, 4.59, 30.68], [-5.07, 0.61, 30.72], [-7.67, 2.88, 31.04], [-7.89, 5.92, 31.12], [-7.04, 4.41, 31.51], [-6.71, 0.99, 32.21], [-7.06, 4.56, 33.26], [-0.22, 1.28, 32.13], [-7.63, 4.57, 55.31], [-0.66, 4.64, 55.31], [-7.63, 1.12, 53.45], [-6.87, 5.78, 53.45], [-7.63, 4.59, 51.55], [-0.67, 4.62, 51.55], [-7.62, 1.12, 49.65], [-6.87, 5.77, 49.65], [-7.62, 4.59, 47.75], [-0.67, 4.61, 47.75], [-7.62, 1.12, 45.84], [-6.87, 5.77, 45.84], [-7.62, 4.59, 43.94], [-0.67, 4.61, 43.94], [-7.62, 1.12, 42.03], [-6.87, 5.77, 42.03], [-7.62, 4.59, 40.12], [-0.67, 4.61, 40.12], [-7.61, 1.11, 38.2], [-6.88, 5.75, 38.22], [-7.59, 4.54, 36.32], [-0.64, 4.67, 36.25], [-7.7, 0.97, 34.39], [-6.73, 5.67, 34.43], [-7.11, 5.21, 56.56], [-1.19, 3.99, 56.56], [-1.43, 6.88, 55.31], [-3.77, 0.02, 55.31], [-1.43, 3.43, 53.45], [-0.67, 1.15, 53.45], [-1.42, 6.9, 51.55], [-3.77, 6.93, 51.55], [-1.42, 3.43, 49.65], [-0.67, 1.15, 49.65], [-1.42, 6.9, 47.75], [-3.77, 6.92, 47.75], [-1.42, 3.43, 45.84], [-0.67, 1.15, 45.84], [-1.42, 6.9, 43.94], [-3.77, 6.92, 43.94], [-1.42, 3.43, 42.03], [-0.67, 1.15, 42.03], [-1.42, 6.9, 40.12], [-3.77, 6.92, 40.12], [-1.41, 3.46, 38.17], [-0.65, 1.18, 38.25], [-1.43, 6.93, 36.37], [-3.77, 0.0, 36.4], [-1.51, 3.5, 34.36], [-0.74, 1.24, 34.5], [-0.91, 0.59, 56.56], [-4.29, 6.3, 56.56], [-4.53, 2.26, 55.31], [-6.87, 2.33, 55.31], [-4.53, 5.74, 53.45], [-3.77, 3.47, 53.45], [-4.53, 2.28, 51.55], [-6.87, 2.31, 51.55], [-4.52, 5.74, 49.65], [-3.77, 3.46, 49.65], [-4.52, 2.28, 47.75], [-6.87, 2.3, 47.75], [-4.52, 5.74, 45.84], [-3.77, 3.46, 45.84], [-4.52, 2.28, 43.94], [-6.87, 2.3, 43.94], [-4.52, 5.74, 42.03], [-3.77, 3.46, 42.03], [-4.52, 2.28, 40.12], [-6.87, 2.3, 40.12], [-4.54, 5.73, 38.26], [-3.78, 3.46, 38.23], [-4.53, 2.27, 36.34], [-6.88, 2.24, 36.24], [-4.39, 5.78, 34.48], [-3.84, 3.46, 34.45], [-4.01, 2.9, 56.56], [-7.39, 1.68, 56.56]], "relaxed_positions_A": [[-2.36, 1.2, 8.08], [-3.54, 6.43, 7.44], [-4.7, 2.59, 8.84], [-4.34, 6.1, 8.9], [-0.84, 4.72, 8.94], [-0.5, 0.56, 9.55], [-2.65, 2.81, 9.84], [-3.24, 5.65, 10.28], [-2.03, 4.37, 10.24], [-1.87, 0.8, 11.13], [-1.33, 4.38, 11.86], [-4.53, 2.71, 12.07], [-0.02, 6.12, 12.51], [-3.25, 0.98, 12.72], [-2.75, 4.35, 13.62], [-2.43, 0.9, 14.27], [-1.29, 2.28, 14.3], [-1.64, 6.32, 14.53], [-3.96, 4.08, 15.35], [-3.61, 1.19, 15.58], [-0.11, 2.56, 15.61], [-0.42, 6.05, 16.26], [-0.93, 2.49, 17.16], [-2.41, 4.2, 17.31], [-2.24, 0.74, 17.82], [-3.72, 5.96, 17.97], [-4.23, 2.58, 18.87], [-4.55, 6.03, 19.51], [-1.04, 4.65, 19.55], [-0.69, 0.61, 19.77], [-3.01, 2.85, 20.6], [-3.37, 5.74, 20.82], [-2.22, 4.37, 20.86], [-1.9, 0.88, 21.5], [-1.4, 4.44, 22.4], [-4.56, 2.73, 22.55], [-0.09, 6.19, 23.06], [-3.25, 0.98, 23.21], [-2.75, 4.35, 24.11], [-2.43, 0.9, 24.76], [-1.29, 2.28, 24.79], [-1.64, 6.32, 25.02], [-3.96, 4.08, 25.84], [-3.61, 1.19, 26.07], [-0.11, 2.56, 26.1], [-0.42, 6.05, 26.75], [-1.0, 2.53, 27.6], [-2.44, 4.28, 27.86], [-2.35, 0.69, 28.26], [-3.91, 5.9, 28.63], [-4.19, 2.63, 29.42], [-4.39, 6.06, 30.32], [-0.78, 4.6, 30.04], [-0.68, 0.59, 29.88], [-2.68, 2.77, 31.0], [-2.93, 5.74, 31.31], [-1.94, 4.28, 31.34], [-2.64, 6.83, 33.51], [-1.1, 4.28, 32.9], [-4.34, 1.92, 32.52], [-7.01, 1.2, 8.08], [-8.19, 6.43, 7.44], [-0.05, 2.59, 8.84], [-8.99, 6.1, 8.9], [-5.49, 4.72, 8.94], [-5.15, 0.56, 9.55], [-7.3, 2.81, 9.84], [-7.89, 5.65, 10.28], [-6.68, 4.37, 10.24], [-6.52, 0.8, 11.13], [-5.98, 4.38, 11.86], [-9.18, 2.71, 12.07], [-4.67, 6.12, 12.51], [-7.9, 0.98, 12.72], [-7.4, 4.35, 13.62], [-7.08, 0.9, 14.27], [-5.94, 2.28, 14.3], [-6.29, 6.32, 14.53], [-8.62, 4.08, 15.35], [-8.26, 1.19, 15.58], [-4.76, 2.56, 15.61], [-5.07, 6.05, 16.26], [-5.58, 2.49, 17.16], [-7.06, 4.2, 17.31], [-6.89, 0.74, 17.82], [-8.38, 5.96, 17.97], [-8.88, 2.58, 18.87], [-9.2, 6.03, 19.51], [-5.69, 4.65, 19.55], [-5.34, 0.61, 19.77], [-7.67, 2.85, 20.6], [-8.02, 5.74, 20.82], [-6.87, 4.37, 20.86], [-6.56, 0.88, 21.5], [-6.05, 4.44, 22.4], [-9.22, 2.73, 22.55], [-4.74, 6.19, 23.06], [-7.9, 0.98, 23.21], [-7.4, 4.35, 24.11], [-7.08, 0.9, 24.76], [-5.94, 2.28, 24.79], [-6.29, 6.32, 25.02], [-8.62, 4.08, 25.84], [-8.26, 1.19, 26.07], [-4.76, 2.56, 26.1], [-5.07, 6.05, 26.75], [-5.53, 2.5, 27.68], [-6.97, 4.18, 27.8], [-6.8, 0.74, 28.29], [-8.22, 5.92, 28.3], [-8.83, 2.59, 29.21], [-9.1, 6.06, 29.81], [-5.39, 4.65, 30.77], [-5.07, 0.67, 30.71], [-7.58, 2.99, 30.89], [-7.84, 6.01, 31.05], [-7.01, 4.5, 31.46], [-6.97, 1.18, 32.13], [-7.15, 4.58, 33.21], [-0.85, 1.15, 31.97], [-7.56, 4.51, 55.3], [-0.6, 4.58, 55.3], [-7.56, 1.06, 53.43], [-6.8, 5.72, 53.43], [-7.56, 4.53, 51.54], [-0.6, 4.56, 51.54], [-7.56, 1.06, 49.64], [-6.8, 5.71, 49.64], [-7.56, 4.53, 47.73], [-0.6, 4.55, 47.73], [-7.56, 1.06, 45.83], [-6.8, 5.71, 45.83], [-7.56, 4.53, 43.92], [-0.6, 4.55, 43.92], [-7.56, 1.06, 42.02], [-6.8, 5.71, 42.02], [-7.56, 4.53, 40.11], [-0.6, 4.55, 40.11], [-7.57, 1.06, 38.21], [-6.81, 5.7, 38.21], [-7.56, 4.49, 36.33], [-0.6, 4.64, 36.23], [-7.56, 0.95, 34.42], [-6.74, 5.63, 34.42], [-7.04, 5.16, 56.55], [-1.12, 3.93, 56.54], [-1.36, 6.82, 55.3], [-3.7, -0.04, 55.3], [-1.36, 3.37, 53.43], [-0.6, 1.1, 53.43], [-1.36, 6.84, 51.54], [-3.7, 6.87, 51.54], [-1.35, 3.37, 49.64], [-0.6, 1.09, 49.64], [-1.35, 6.84, 47.73], [-3.7, 6.86, 47.73], [-1.35, 3.37, 45.83], [-0.6, 1.09, 45.83], [-1.35, 6.84, 43.92], [-3.7, 6.86, 43.92], [-1.35, 3.37, 42.02], [-0.6, 1.09, 42.02], [-1.35, 6.84, 40.11], [-3.7, 6.86, 40.11], [-1.35, 3.42, 38.16], [-0.6, 1.12, 38.2], [-1.35, 6.92, 36.27], [-3.7, -0.13, 36.38], [-1.42, 3.47, 34.34], [-0.58, 1.25, 34.37], [-0.84, 0.53, 56.55], [-4.22, 6.24, 56.54], [-4.46, 2.2, 55.3], [-6.8, 2.27, 55.3], [-4.46, 5.68, 53.43], [-3.7, 3.41, 53.43], [-4.46, 2.22, 51.54], [-6.8, 2.25, 51.54], [-4.46, 5.68, 49.64], [-3.7, 3.4, 49.64], [-4.46, 2.22, 47.73], [-6.8, 2.24, 47.73], [-4.46, 5.68, 45.83], [-3.7, 3.4, 45.83], [-4.46, 2.22, 43.92], [-6.8, 2.24, 43.92], [-4.46, 5.68, 42.02], [-3.7, 3.4, 42.02], [-4.46, 2.22, 40.11], [-6.8, 2.24, 40.11], [-4.46, 5.64, 38.26], [-3.69, 3.38, 38.22], [-4.48, 2.13, 36.37], [-6.81, 2.2, 36.28], [-4.45, 5.54, 34.54], [-3.76, 3.28, 34.47], [-3.94, 2.84, 56.55], [-7.32, 1.62, 56.54]], "largest_force_eV_per_A": 0.032}, "notes_on_the_results": {"warnings": ["Alone, the slab of Si has states deep in its gap, as a face that isn't fully reconstructed does. Its bare levels, the dipole and the work may therefore be far from a real surface's, and so may the line-up where the crystals hardly bond.", "In r²SCAN's narrower gaps the two crystals' bands overlap, so charge that passes between them may make the offsets too small.", "The joined cell has rearranged, moving an atom of Ag in Ag₂GeO₃ by 2.1 Å, and another search could end elsewhere.", "The crystals have begun to react or mix, and the values include that. These atoms have lost at least half of their shortest bonds to their own crystal, and are bonded to the other: 1 Ag of Ag₂GeO₃ (from O to Si)."]}, "run_times": ["structure search with the learned potential PET-MAD and D3 (198 atoms): 536 s on 16 vCPUs (AMD EPYC).", "r²SCAN+rVV10 potentials and edges of a bulk crystal in our DFT code, 2 runs (2 to 24 atoms): 5 to 10 s each on 16 vCPUs (AMD EPYC, Intel Xeon).", "HSE06 band edges of a bulk crystal in our DFT code (24 atoms): 21 s on 60 vCPUs (AMD EPYC).", "HSE06 band edges of a bulk crystal in our DFT code (2 atoms): 6 s on 16 vCPUs (Intel Xeon).", "r²SCAN+rVV10 relaxation of a slab in our DFT code, 3 runs (78 to 198 atoms): 46 to 444 s each on 16 vCPUs (AMD EPYC).", "r²SCAN+rVV10 single point of a slab in our DFT code, 3 runs (78 to 198 atoms): 41 to 339 s each on 16 vCPUs (AMD EPYC, Intel Xeon)."]}